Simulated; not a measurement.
{"formula": "Ra2LuTaO6", "space_group": "Fm-3m", "property": "effective masses", "method": {"name": "r²SCAN without spin–orbit coupling or phonons, as the bare bands' conductivity masses, averaged over each edge's carriers at 300 K", "program": "The DFT code and BoltzTraP2 26.3.1", "known_error": "In our tests against HSE06 with spin–orbit coupling, r²SCAN's mean masses were 8% off for the electrons of 12 semiconductors and 13% off for the holes of nine, which were mostly too light."}, "notes": ["The distance to the next band is the least at one k-point, among the states within 0.1 eV of the edge.", "Spin–orbit coupling on its heavy atoms can change the masses markedly.", "r²SCAN puts lutetium's filled 4f level too high, so it may form the valence top here or mix into it, where a real crystal's doesn't.", "Coordinates of k are in the reciprocal axes of the conventional cell.", "The remaining notes are on the crystal's structure and ground state.", "Nearly all the compounds of Ra from which the hull is built are copies of like elements' compounds, so a missing competing phase is likelier than usual.", "In a wide-gap oxide of Ti, V, Nb, Ta, Mo or W, the gap in r²SCAN is typically 0 to 15% below the measured edge of absorption, by our tests.", "With spin–orbit coupling a gap in r²SCAN is usually too narrow, so it needn't be nearer the real one than the gap without."], "caution": "Some of these results are doubtful; see the notes after them.", "structure": {"cell": {"a": 8.469}, "sites": [["Ra", "8c", 0.25, 0.25, 0.25], ["Lu", "4a", 0, 0, 0], ["Ta", "4b", 0.5, 0.5, 0.5], ["O", "24e", 0.263, 0, 0]], "relaxed_in": "r²SCAN", "starting_structure": "a guess, made by putting other elements into another crystal's structure, with its cell estimated from like compounds, by learned potentials and a fit to DFT's volumes"}, "values": {"electron_mass_mₑ": 0.7, "electron_density_of_states_mass_mₑ": 5.2, "effective_density_of_conduction_states_at_300_K_per_cm3": 3e+20, "conduction_bottom_at": "near k = (0.55, 0, 0)", "distance_to_the_next_conduction_band_eV": 0.0, "hole_mass_mₑ": 2.1, "hole_density_of_states_mass_mₑ": 5.7, "effective_density_of_valence_states_at_300_K_per_cm3": 3.4e+20, "valence_top_at": "near k = (0.1, 0, 0)", "distance_to_the_next_valence_band_eV": 0.0}, "ground_state": {"method": "r²SCAN", "program": "dft", "energy_above_hull_meV_per_atom": 0, "magnetic_order": "none"}, "notes_on_the_results": {"notes": ["The conduction band comes within 0.02 eV of its bottom at a point near k = (0.1, 0, 0) too.", "With spin–orbit coupling the conduction bottom is at Γ, so the electrons' masses may differ from these."]}, "run_times": {"this_property": ["r²SCAN single point with band energies, 3 runs (10 atoms, 4×4×4 k-mesh): from 6 s (bands at 2 k-points) to 23 s (bands at 99 k-points) on 4 vCPUs (Intel Xeon), summing to 40 s.", "r²SCAN single point with band energies, 4 runs (10 atoms, 4×4×4 k-mesh): from 9 s (bands at 232 k-points) to 21 s (bands at 320 k-points) on 16 vCPUs (Intel Xeon), summing to 57 s.", "BoltzTraP2, band interpolation and Boltzmann transport (10 atoms, 9 bands, 515 irreducible k-points): 19 s on 4 vCPUs (AMD EPYC).", "Together these used 19 vCPU-minutes."]}}